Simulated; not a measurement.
{"formula": "FrCuThS3", "space_group": "Cmcm", "property": "band gap", "method": {"name": "HSE06, without phonons or spin–orbit coupling, but for the values that name the coupling", "program": "dft", "known_error": "In our tests on 80 compounds of Cu or Ag, HSE06 missed the measured gap by 0.35 eV on average, and was usually too narrow."}, "notes": ["HSE06's band edges were sought on its k-mesh, at points where the ground state's bands lie at or near their edges, and where its own levels pointed to a narrower gap. So a place that symmetry doesn't fix is usually taken from those bands, and is only rough.", "The change that spin–orbit coupling makes to the gap is from HSE06 made self-consistent with it.", "Coordinates of k are in the reciprocal axes of the conventional cell.", "The remaining notes are on the crystal's structure and ground state.", "Nearly all the compounds of Fr from which the hull is built are copies of like elements' compounds, so a missing competing phase is likelier than usual."], "structure": {"cell": {"a": 4.1, "b": 15.488, "c": 10.586}, "sites": [["Fr", "4c", 0, 0.2602, 0.25], ["Cu", "4c", 0, 0.5346, 0.25], ["Th", "4a", 0, 0, 0], ["S", "4c", 0, 0.9486, 0.25], ["S", "8f", 0, 0.386, 0.5644]], "relaxed_in": "r²SCAN+rVV10", "starting_structure": "a guess, made by putting other elements into another crystal's structure, with its cell estimated from like compounds, by learned potentials and a fit to DFT's volumes"}, "values": {"band_gap_eV": 2.93, "gap_type": "indirect, but nearly direct", "valence_top_at": "near k = (0, 0.92, 0.25)", "conduction_bottom_at": "zone-boundary point k = (0, 1, 0)", "least_direct_gap_eV": 2.95, "least_direct_gap_at": "zone-boundary point k = (0, 1, 0)", "band_gap_with_spin_orbit_eV": 2.92, "least_direct_gap_with_spin_orbit_eV": 2.95}, "ground_state": {"method": "r²SCAN+rVV10", "program": "dft", "energy_above_hull_meV_per_atom": 0, "band_gap_eV": 2.21, "band_gap_with_spin_orbit_eV": 2.2, "magnetic_order": "none"}, "notes_on_the_results": {"notes": ["At their nearest, the two edges' k-points lie 0.15 Å⁻¹ apart."]}, "run_times": {"this_property": ["HSE06 single point with band energies (12 atoms, 48 k-points, bands at 2 k-points): 42 s on 32 vCPUs (Intel Xeon).", "HSE06 single point with band energies (12 atoms, 12 k-points, bands at 1 k-point): 15 s on 16 vCPUs (AMD EPYC).", "HSE06+SOC single point with band energies (12 atoms, 12 k-points, bands at 1 k-point): 5.6 min on 32 vCPUs (Intel Xeon).", "Together these used 3.4 vCPU-hours."]}}